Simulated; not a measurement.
{"material": "F-43m GaSb(110) on Pnma LaYO₃(001)", "family": "junctions of semiconductors and insulators", "design": {"substrate": "LaYO3", "film": "GaSb", "fit": 1}, "method": "One abrupt interface between two stoichiometric slabs in vacuum, at 0 K, with the film strained to the substrate. Indices are on the axes of each space group's standard setting. Each crystal was relaxed beforehand in r²SCAN+rVV10 in VASP. The learned potential PET-MAD ranked its faces and endings, and with D3 chose the arrangement, and but for magnetic metals and some other magnets set the film's thinning and inner displacements and each slab's far face, which DFT holds as they are. r²SCAN+rVV10 in our DFT code (PAW, 480 eV, dipole correction) relaxed up to 6 Å on each side of the interface, and the same atoms of each slab alone, for up to three pairs of endings. The values are those of the pair with the highest work of separation less the cost of its two cuts, which is the potential's less what the bare slabs gain in DFT. That pair's bare substrate is then looked up in a table, made once beforehand, of the slabs that this library's calculations relaxed for the same cut of that face. The lowest in the same cell and on the same k-mesh is taken, unless one on another mesh, or in a smaller cell that tiles this one, is clearly lower. Any with more paired anions is passed over. The table's slab is run as it stands, in this cell and on this k-mesh, and here it's 0.09 J/m² lower than the search's own. So the work of separation, the substrate's bare levels and the dipole are that slab's. The bare film is the search's own, and may not be its lowest. The field that carries the joined cell's band edges to the interface is still fitted with the search's own slab. Band edges are those of the unstrained bulk crystals in HSE06, plus any spin–orbit shift, lined up by the atoms' potentials in each slab's middle, and followed to the interface along any field there. The spin–orbit shifts of LaYO₃ and GaSb are from r²SCAN in VASP.", "check_against_measurements": {"summary": "The valence offsets were compared with published measurements on 103 pairs, whatever face was measured, and the conduction offsets on 40, many of them derived from measured gaps. They were 0.91 and 0.93 eV off (root mean square). Half of the valence offsets were within 0.38 eV, but 19 missed by over 1 eV, and the worst by 3.9 eV. Sorted afterwards, those with a face that is said to be made neutral by a partly filled plane, or with a warning of a field, did no better than predicting no change, and those with a gap of over 6 eV were about 1.2 eV off. The work and the dipole are unchecked. About a fifth of the library was added after this comparison: most of its magnets, ordered alloys and semimetals, every crystal of over 24 atoms, and those with Pr, Nd or a noble gas.", "properties": {"valence offset": {"bar": "missed, with a mean error in a change of 0.92 eV, against a bar of 0.35 and 1.76 for predicting no change", "least_change_taken_as_resolved": "0.95 eV"}, "conduction offset": {"bar": "missed, with a mean error in a change of 0.70 eV, against a bar of 0.35 and 1.42 for predicting no change", "least_change_taken_as_resolved": "0.95 eV"}}}, "known_limit": "Our DFT code often warns that a k-mesh, which is shifted off Γ, lacks the crystal's symmetry. For 107 bulk crystals with that warning, the HSE06 gaps were within 0.1 eV of VASP's. Its effect on the slabs is untested.", "warnings": ["Nothing tests how far the two crystals would react in time, or whether this interface could be grown. Other faces, endings or oxygen contents can give very different values."], "caution": "Some of these results are doubtful; see the notes after them.", "substrate": {"formula": "LaYO3", "space_group": "Pnma", "lattice_lengths_A": [6.075, 8.487, 5.868], "face": "(001)", "cells_in_the_ending": 1, "outer_planes_before_relaxing": "O₂, O at 0.4 Å, La₂Y₂ at 1.1 Å, O at 1.9 Å", "on_the_relaxed_bare_face": "each element's outermost atom lies at a depth of 0.0 Å for O, 0.5 Å for La and 0.8 Å for Y", "hse06_gap_eV": 6.29, "r2scan_rvv10_gap_without_spin_orbit_coupling_eV": 4.99, "spin_orbit_coupling_included": true, "bare_ionisation_energy_eV": 6.18, "bare_electron_affinity_eV": -0.12}, "film": {"formula": "GaSb", "space_group": "F-43m", "lattice_lengths_A": [6.11, 6.11, 6.11], "face": "(110)", "cells_in_the_ending": 1, "outer_planes_before_relaxing": "GaSb, GaSb at 2.2 Å", "on_the_relaxed_bare_face": "each element's outermost atom lies at a depth of 0.0 Å for Sb and 0.8 Å for Ga", "note": "The lattice lengths are the unstrained crystal's, and the bare levels the strained film's.", "hse06_gap_eV": 0.61, "r2scan_rvv10_gap_without_spin_orbit_coupling_eV": 0.49, "spin_orbit_coupling_included": true, "bare_ionisation_energy_eV": 4.52, "bare_electron_affinity_eV": 3.91}, "fit": "2 cells of GaSb(110) on 1 of LaYO₃(001), with [001] along [100], in 51.6 Å² and 114 atoms; the film is strained by −0.6% and −1.8% in the plane and +0.7% along its normal", "values": {"valence_offset_eV": 2.97, "conduction_offset_eV": -2.71, "work_of_separation_J_per_m2": 1.31, "shortest_distance_across_A": 1.92, "interface_dipole_eV": 1.32, "alignment": "straddling (type I), with the lower conduction edge in GaSb and the higher valence edge in GaSb"}, "standard_errors": {}, "definitions": {"valence_offset_eV": "The film's valence edge less the substrate's.", "conduction_offset_eV": "The film's conduction edge less the substrate's.", "work_of_separation_J_per_m2": "The energy to part the interface into two relaxed slabs, with the film still strained.", "shortest_distance_across_A": "The shortest distance between an atom of the substrate and one of the film.", "interface_dipole_eV": "How far joining raises the film's levels against the substrate's, from where a common vacuum level puts them."}, "search": ["the learned potential PET-MAD, with D3's dispersion, relaxed 32 placings, and has a work of separation of 1.42 J/m² for this one, against its own bare slabs", "LaYO₃ ends, before relaxing and in one cell of its face, in O₂, O at 0.4 Å, La₂Y₂ at 1.1 Å, O at 1.9 Å", "GaSb ends, before relaxing and in one cell of its face, in GaSb, GaSb at 2.2 Å"], "other_endings": [], "bonding": "shortest distance across 1.92 Å (Ga–O, the film's atom first); contacts within 1.17 times their covalent radii and 0.7 Å of both atoms' shortest: Ga–O 3.9 per nm² at 1.92 Å, Sb–La 3.9 per nm² at 3.47–3.55 Å, Sb–Y 7.8 per nm² at 3.53–3.64 Å", "structure": {"cell_A": [[6.075, 0.0, 0.0], [0.0, 8.487, 0.0], [0.0, 0.0, 57.6]], "symbols": "O O O La Y Y La O O O O O O La Y Y La O O O O O O La Y Y La O O O O O O La Y Y La O O O O O O La Y Y La O O O O O O La Y Y La O O O O O O La Y Y La O O O Ga Sb Ga Sb Ga Sb Ga Sb Ga Sb Ga Sb Ga Sb Ga Sb Ga Sb Ga Sb Ga Sb Ga Sb Ga Sb Ga Sb Ga Sb Ga Sb Ga Sb Ga Sb Ga Sb Ga Sb Ga Sb Ga Sb", "substrate_atoms": 70, "positions_from_the_learned_potential_A": [[2.26, 4.06, 7.24], [2.26, 0.18, 7.24], [0.55, 6.37, 7.65], [3.26, 2.12, 7.94], [0.22, 8.47, 8.1], [0.23, 4.27, 8.1], [2.94, 6.37, 7.76], [5.65, 2.12, 8.24], [4.31, 4.89, 9.14], [4.3, 7.84, 9.13], [1.01, 4.53, 10.06], [1.01, 8.21, 10.06], [2.72, 2.12, 10.18], [5.75, 6.36, 10.82], [3.07, 8.47, 10.91], [3.07, 4.26, 10.91], [0.36, 2.12, 11.09], [3.39, 6.37, 11.7], [4.9, 3.66, 12.07], [4.9, 0.59, 12.07], [1.86, 3.66, 12.75], [1.86, 0.59, 12.75], [0.36, 6.37, 13.11], [3.34, 2.12, 13.79], [0.0, 0.0, 13.88], [0.0, 4.24, 13.88], [2.74, 6.37, 13.97], [5.71, 2.12, 14.64], [4.22, 4.83, 15.0], [4.22, 7.9, 15.0], [1.18, 4.83, 15.69], [1.18, 7.9, 15.69], [2.67, 2.12, 16.05], [5.77, 6.37, 16.72], [3.04, 0.0, 16.81], [3.04, 4.24, 16.81], [0.3, 2.12, 16.91], [3.4, 6.37, 17.58], [4.9, 3.66, 17.94], [4.9, 0.59, 17.94], [1.86, 3.66, 18.62], [1.86, 0.59, 18.62], [0.36, 6.37, 18.98], [3.34, 2.12, 19.65], [0.0, 0.0, 19.75], [0.0, 4.24, 19.75], [2.74, 6.37, 19.84], [5.71, 2.12, 20.51], [4.22, 4.83, 20.87], [4.22, 7.9, 20.87], [1.3, 4.85, 21.49], [1.3, 7.88, 21.49], [2.7, 2.12, 22.04], [5.8, 6.36, 22.53], [3.07, 8.48, 22.71], [3.07, 4.24, 22.71], [0.26, 2.11, 22.75], [3.36, 6.36, 23.52], [5.22, 4.1, 23.44], [5.22, 0.14, 23.44], [2.01, 3.77, 24.74], [1.99, 0.52, 24.72], [0.44, 6.36, 24.92], [3.15, 2.12, 26.02], [6.02, 0.01, 25.44], [6.02, 4.23, 25.44], [2.81, 6.34, 25.69], [5.31, 2.12, 25.29], [4.09, 4.49, 26.69], [4.08, 8.22, 26.68], [5.33, 4.22, 49.57], [0.55, 2.1, 50.36], [1.8, 2.11, 48.01], [3.35, 4.23, 47.87], [4.88, 8.47, 45.72], [0.36, 2.1, 45.76], [1.83, 2.1, 43.56], [3.37, 8.46, 43.56], [4.87, 8.46, 41.39], [0.33, 2.09, 41.39], [1.83, 2.1, 39.21], [3.37, 8.46, 39.21], [4.87, 8.46, 37.04], [0.33, 2.09, 37.04], [1.83, 2.1, 34.86], [3.37, 8.46, 34.86], [4.86, 8.49, 32.68], [0.34, 2.1, 32.69], [1.76, 2.1, 30.46], [3.34, 8.48, 30.52], [4.9, 8.35, 28.4], [0.38, 2.11, 28.21], [5.33, 8.47, 49.57], [0.55, 6.34, 50.36], [1.8, 6.35, 48.01], [3.35, 8.47, 47.87], [4.88, 4.22, 45.72], [0.36, 6.34, 45.76], [1.83, 6.34, 43.56], [3.37, 4.22, 43.56], [4.87, 4.22, 41.39], [0.33, 6.34, 41.39], [1.83, 6.34, 39.21], [3.37, 4.22, 39.21], [4.87, 4.22, 37.04], [0.33, 6.34, 37.04], [1.83, 6.34, 34.86], [3.37, 4.22, 34.86], [4.86, 4.21, 32.69], [0.3, 6.35, 32.72], [1.83, 6.35, 30.59], [3.34, 4.22, 30.53], [4.91, 4.36, 28.41], [0.57, 6.36, 28.32]], "relaxed_positions_A": [[2.26, 4.06, 7.24], [2.26, 0.18, 7.24], [0.55, 6.37, 7.65], [3.26, 2.12, 7.94], [0.22, 8.47, 8.1], [0.23, 4.27, 8.1], [2.94, 6.37, 7.76], [5.65, 2.12, 8.24], [4.31, 4.89, 9.14], [4.3, 7.84, 9.13], [1.01, 4.53, 10.06], [1.01, 8.21, 10.06], [2.72, 2.12, 10.18], [5.75, 6.36, 10.82], [3.07, 8.47, 10.91], [3.07, 4.26, 10.91], [0.36, 2.12, 11.09], [3.39, 6.37, 11.7], [4.9, 3.66, 12.07], [4.9, 0.59, 12.07], [1.86, 3.66, 12.75], [1.86, 0.59, 12.75], [0.36, 6.37, 13.11], [3.34, 2.12, 13.79], [0.0, 0.0, 13.88], [0.0, 4.24, 13.88], [2.74, 6.37, 13.97], [5.71, 2.12, 14.64], [4.22, 4.83, 15.0], [4.22, 7.9, 15.0], [1.18, 4.83, 15.69], [1.18, 7.9, 15.69], [2.67, 2.12, 16.05], [5.77, 6.37, 16.72], [3.04, 0.0, 16.81], [3.04, 4.24, 16.81], [0.3, 2.12, 16.91], [3.4, 6.37, 17.58], [4.9, 3.66, 17.94], [4.9, 0.59, 17.94], [1.86, 3.66, 18.62], [1.86, 0.59, 18.62], [0.36, 6.37, 18.98], [3.34, 2.12, 19.65], [0.0, 0.0, 19.75], [0.0, 4.24, 19.75], [2.74, 6.37, 19.84], [5.71, 2.12, 20.51], [4.22, 4.83, 20.87], [4.22, 7.9, 20.87], [1.3, 4.84, 21.48], [1.3, 7.9, 21.48], [2.71, 2.12, 22.03], [5.8, 6.36, 22.53], [3.07, 8.49, 22.71], [3.07, 4.24, 22.7], [0.26, 2.12, 22.77], [3.35, 6.36, 23.52], [5.21, 4.1, 23.45], [5.21, 0.14, 23.45], [2.0, 3.76, 24.72], [1.98, 0.51, 24.7], [0.42, 6.36, 24.91], [3.14, 2.12, 26.01], [6.0, 0.01, 25.44], [6.0, 4.23, 25.44], [2.81, 6.35, 25.68], [5.31, 2.12, 25.28], [4.07, 4.48, 26.69], [4.07, 8.23, 26.69], [5.33, 4.24, 49.58], [0.55, 2.11, 50.38], [1.8, 2.12, 48.02], [3.36, 4.24, 47.88], [4.88, 8.48, 45.73], [0.36, 2.11, 45.77], [1.83, 2.11, 43.57], [3.37, 8.47, 43.57], [4.87, 8.47, 41.4], [0.33, 2.11, 41.4], [1.83, 2.11, 39.22], [3.37, 8.47, 39.22], [4.87, 8.47, 37.05], [0.33, 2.11, 37.05], [1.83, 2.11, 34.87], [3.37, 8.47, 34.87], [4.87, 8.49, 32.69], [0.35, 2.11, 32.7], [1.76, 2.11, 30.48], [3.35, 8.49, 30.53], [4.91, 8.37, 28.41], [0.39, 2.11, 28.24], [5.33, 8.48, 49.58], [0.55, 6.36, 50.38], [1.8, 6.36, 48.02], [3.36, 8.48, 47.88], [4.88, 4.23, 45.73], [0.36, 6.36, 45.77], [1.83, 6.35, 43.57], [3.37, 4.23, 43.57], [4.87, 4.23, 41.4], [0.33, 6.35, 41.4], [1.83, 6.35, 39.22], [3.37, 4.23, 39.22], [4.87, 4.23, 37.05], [0.33, 6.35, 37.05], [1.83, 6.35, 34.87], [3.37, 4.23, 34.87], [4.87, 4.21, 32.69], [0.31, 6.35, 32.72], [1.83, 6.35, 30.59], [3.35, 4.22, 30.53], [4.91, 4.34, 28.41], [0.55, 6.36, 28.32]], "largest_force_eV_per_A": 0.047}, "notes_on_the_results": {"warnings": ["The method joins the film to the table's slab again only where under 0.5 J/m² of work is left, so this joined cell is the search's own, and may not be the lowest. A lower one would have a higher work, and could have another line-up and dipole.", "The comparison with measurements had each search's own bare slabs and joined cell, so it doesn't test a work that is found this way.", "The comparison with measurements had no search of the whole zone, and took every spin–orbit shift from r²SCAN, so it doesn't test how the edges of LaYO₃ are found here."]}, "run_times": ["structure search with the learned potential PET-MAD and D3 (114 atoms): 258 s on 16 vCPUs (AMD EPYC).", "r²SCAN+rVV10 potentials and edges of a bulk crystal in our DFT code, 2 runs (2 to 20 atoms): 4 to 8 s each on 16 vCPUs (AMD EPYC).", "HSE06 band edges of a bulk crystal in our DFT code (20 atoms): 29 s on 60 vCPUs (AMD EPYC).", "HSE06 band edges of a bulk crystal in our DFT code (2 atoms): 8 s on 16 vCPUs (AMD EPYC).", "r²SCAN+rVV10 relaxation of a slab in our DFT code, 3 runs (44 to 114 atoms): 56 to 227 s each on 16 vCPUs (AMD EPYC, Intel Xeon).", "r²SCAN+rVV10 single point of a slab in our DFT code, 3 runs (44 to 114 atoms): 39 to 299 s each on 16 vCPUs (AMD EPYC, Intel Xeon).", "r²SCAN+rVV10 single point of the table's slab in our DFT code (70 atoms): 47 s on 16 vCPUs (AMD EPYC).", "HSE06 band edges of LaYO₃, at listed points and over the zone, in our DFT code (20 atoms): 23 s on 16 vCPUs (AMD EPYC).", "HSE06 band edges of GaSb, at listed points and over the zone, in our DFT code (2 atoms): 11 s on 16 vCPUs (AMD EPYC)."]}